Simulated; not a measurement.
{"formula": "Ba2Bi2Si4O13", "space_group": "C2/c", "property": "elastic stiffness", "method": {"name": "r²SCAN, from the stresses under strains of about 1% with the atoms relaxed, at 0 K", "program": "dft", "known_error": "In our tests of r²SCAN on semiconductors and insulators without moments, the bulk modulus was typically 6% from the measured one (167 crystals), and the shear modulus 4%, mostly too high (57)."}, "notes": ["The constants are the independent ones, in Voigt's notation, with x along a and y in the plane of a and b.", "The first three moduli are a polycrystal's, as Hill's means of Reuss's and Voigt's bounds, and they give the sound speeds and the Debye temperature. The hydrostatic bulk modulus is a single crystal's, in the limit of zero pressure. The minimum conductivity is Cahill's estimate of what vibrations alone would carry in the same solid fully disordered, at high temperature, and isn't the crystal's.", "An elastically stable crystal can still have unstable vibrations.", "The values leave out spin–orbit coupling.", "The remaining notes are on the crystal's structure and ground state.", "With spin–orbit coupling a gap in r²SCAN is usually too narrow, so it needn't be nearer the real one than the gap without."], "caution": "The crystal's structure or ground state is in some doubt; see the notes after the results.", "values": {"bulk_modulus_GPa": 66.8, "shear_modulus_GPa": 35.0, "young_modulus_GPa": 89.4, "poisson_ratio": 0.28, "elastically_stable": true, "elastic_constants_GPa": {"C11": 114, "C12": 21.6, "C13": 43.9, "C22": 117, "C23": 66.3, "C33": 135, "C44": 51.7, "C55": 46.8, "C66": 18.6, "C15": -11.9, "C25": -13.2, "C35": -8.9, "C46": -10.3}, "density_g_per_cm3": 5.55, "hydrostatic_bulk_modulus_GPa": 63.5, "bulk_modulus_bounds_GPa": [63.5, 70.0], "shear_modulus_bounds_GPa": [30.9, 39.1], "universal_anisotropy_index": 1.4, "bulk_over_shear_modulus": 1.91, "young_moduli_along_x_y_z_GPa": [98.3, 82.9, 88.3], "linear_compressibilities_along_x_y_z_per_TPa": [7.1, 6.43, 2.21], "longitudinal_sound_speed_km_per_s": 4.52, "transverse_sound_speed_km_per_s": 2.51, "mean_sound_speed_km_per_s": 2.8, "debye_temperature_K": 342, "minimum_lattice_thermal_conductivity_W_per_m_K": 0.9}, "structure": {"cell": {"a": 13.244, "b": 5.481, "c": 17.111, "beta": 102.69}, "sites": [["Ba", "8f", 0.1763, 0.0057, 0.3273], ["Bi", "8f", 0.1205, 0.0425, 0.0777], ["Si", "8f", 0.061, 0.4435, 0.6793], ["Si", "8f", 0.1318, 0.4673, 0.4516], ["O", "4e", 0, 0.6308, 0.25], ["O", "8f", 0.0248, 0.391, 0.9044], ["O", "8f", 0.1052, 0.2819, 0.1897], ["O", "8f", 0.1083, 0.1783, 0.4555], ["O", "8f", 0.152, 0.2449, 0.6844], ["O", "8f", 0.1694, 0.4073, 0.0381], ["O", "8f", 0.2124, 0.4946, 0.8915]], "relaxed_in": "r²SCAN", "starting_structure": "a guess, made by putting other elements into another crystal's structure, and relaxing or resizing it with learned potentials"}, "ground_state": {"method": "r²SCAN", "program": "dft", "energy_above_hull_meV_per_atom": 0, "magnetic_order": "none"}, "notes_on_the_results": {"notes": ["The remaining notes are on the crystal's structure and ground state.", "The ground state's band edges weren't searched for again with spin–orbit coupling, so its gap with that may be too wide.", "Without spin–orbit coupling, a wide gap in r²SCAN of an oxide of Bi is typically within about 10% of the measured edge of absorption."]}, "run_times": {"this_property": ["r²SCAN relaxation in a fixed cell for the elastic constants, 9 runs (42 atoms, 36 k-points): from 30 s (7 steps) to 1.8 min (9 steps) on 16 vCPUs, summing to 9.6 min."]}}